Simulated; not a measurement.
{"formula": "Ba4Re6O19", "space_group": "I23", "property": "Bader charges", "method": {"name": "r²SCAN, with Bader's analysis of the density", "program": "our DFT code", "known_error": "In our tests on over 100 crystals, our DFT code's and VASP's mean charges of an element differed by 0.01 e in the median, and by about 0.3 e at most, in perchlorates, where our DFT code's match a calculation with all the electrons."}, "notes": ["Sites are numbered by element in the order of the structure's list, and are given only where an element's atoms differ by 0.05 e or more.", "A Bader charge is not an oxidation state: in a salt it's usually smaller, and in an alloy it also counts how the atoms share the space.", "Our own script averages the atoms' charges, and gives any maximum of the density on a bond between two like atoms of a non-metal or metalloid to those atoms.", "Electrons between the atoms, as in an electride, count as an atom's unless the density has a maximum there.", "The values leave out spin–orbit coupling."], "values": {"mean_charges_e": {"Ba": 1.63, "Re": 2.49, "O": -1.13}, "charges_of_unlike_sites_e": {"O1": -1.41, "O2": -1.12, "O3": -1.11}, "mean_basin_volumes_Å3": {"Ba": 24.1, "Re": 10.0, "O": 13.3}}, "structure": {"cell": {"a": 9.391}, "sites": [["Ba", "8c", 0.1543, 0.1543, 0.1543], ["Re", "12e", 0.362, 0.5, 0], ["O", "2a", 0, 0, 0], ["O", "12d", 0.3396, 0, 0], ["O", "24f", 0.0064, 0.3645, 0.7041]], "relaxed_in": "r²SCAN", "starting_structure": "a guess, made by putting other elements into another crystal's structure, and relaxing or resizing it with learned potentials"}, "ground_state": {"method": "r²SCAN", "program": "our DFT code", "energy_above_hull_meV_per_atom": 9, "magnetic_order": "none"}, "run_times": {"this_property": ["Our DFT code, r²SCAN single point with Bader charges (29 atoms, 6×6×6 k-mesh): 30 s on 16 vCPUs (Intel Xeon)."]}}